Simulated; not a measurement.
{"material": "P6₃/mmc InGaO₃(0001) on Pnma Mg₂SiO₄(100)", "family": "junctions of semiconductors and insulators", "design": {"substrate": "Mg2SiO4", "film": "InGaO3", "fit": 1}, "method": "One abrupt interface between two stoichiometric slabs in vacuum, at 0 K, with the film strained to the substrate. Indices are on the axes of each space group's standard setting. Each crystal was relaxed beforehand in r²SCAN+rVV10 in VASP. The learned potential PET-MAD ranked its faces and endings, and with D3 chose the arrangement, and but for magnetic metals and some other magnets set the film's thinning and inner displacements and each slab's far face, which DFT holds as they are. r²SCAN+rVV10 in our DFT code (PAW, 480 eV, dipole correction) relaxed up to 6 Å on each side of the interface, and the same atoms of each slab alone, for up to three pairs of endings. The values are those of the pair with the highest work of separation less the cost of its two cuts, which is the potential's less what the bare slabs gain in DFT. Band edges are those of the unstrained bulk crystals in HSE06, plus any spin–orbit shift from r²SCAN in VASP, lined up by the atoms' potentials in each slab's middle, and followed to the interface along any field there.", "check_against_measurements": {"summary": "The valence offsets were compared with published measurements on 103 pairs, whatever face was measured, and the conduction offsets on 40, many of them derived from measured gaps. They were 0.91 and 0.93 eV off (root mean square). Half of the valence offsets were within 0.38 eV, but 19 missed by over 1 eV, and the worst by 3.9 eV. Sorted afterwards, those with a face that is said to be made neutral by a partly filled plane, or with a warning of a field, did no better than predicting no change, and those with a gap of over 6 eV were about 1.2 eV off. The work and the dipole are unchecked. About a fifth of the library was added after this comparison: most of its magnets, ordered alloys and semimetals, every crystal of over 24 atoms, and those with Pr, Nd or a noble gas.", "properties": {"valence offset": {"bar": "missed, with a mean error in a change of 0.92 eV, against a bar of 0.35 and 1.76 for predicting no change", "least_change_taken_as_resolved": "0.95 eV"}, "conduction offset": {"bar": "missed, with a mean error in a change of 0.70 eV, against a bar of 0.35 and 1.42 for predicting no change", "least_change_taken_as_resolved": "0.95 eV"}}}, "warnings": ["Only those faces of Mg₂SiO₄ that have small cells were tried, so it may have one of lower energy.", "Nothing tests how far the two crystals would react in time, or whether this interface could be grown. Other faces, endings or oxygen contents can give very different values."], "caution": "Some of these results are doubtful; see the notes after them.", "substrate": {"formula": "Mg2SiO4", "space_group": "Pnma", "lattice_lengths_A": [10.116, 5.941, 4.739], "face": "(100)", "cells_in_the_ending": 1, "outer_planes_before_relaxing": "Mg, O₂ at 0.6 Å, SiO at 1.3 Å, O at 1.7 Å", "on_the_relaxed_bare_face": "each element's outermost atom lies at a depth of 0.0 Å for Mg, 0.2 Å for O and 0.9 Å for Si", "hse06_gap_eV": 6.78, "r2scan_rvv10_gap_without_spin_orbit_coupling_eV": 5.67, "spin_orbit_coupling_included": false, "bare_ionisation_energy_eV": 6.58, "bare_electron_affinity_eV": -0.2}, "film": {"formula": "InGaO3", "space_group": "P6_3/mmc", "lattice_lengths_A": [3.322, 3.322, 12.027], "face": "(0001)", "cells_in_the_ending": 2, "outer_planes_before_relaxing": "GaO, O₂ at 2.0 Å", "on_the_relaxed_bare_face": "each element's outermost atom lies at a depth of 0.0 Å for O, 0.8 Å for Ga and 3.6 Å for In", "note": "The lattice lengths are the unstrained crystal's, and the bare levels the strained film's.", "hse06_gap_eV": 3.3, "r2scan_rvv10_gap_without_spin_orbit_coupling_eV": 2.19, "spin_orbit_coupling_included": true, "bare_ionisation_energy_eV": 8.55, "bare_electron_affinity_eV": 5.25}, "fit": "6 cells of InGaO₃(0001) on 2 of Mg₂SiO₄(100), with [01-10] along [010], in 56.3 Å² and 202 atoms; the film is strained by +3.3% and −4.9% in the plane and +0.8% along its normal", "values": {"valence_offset_eV": -2.23, "conduction_offset_eV": -5.72, "work_of_separation_J_per_m2": 0.82, "shortest_distance_across_A": 1.92, "interface_dipole_eV": -0.27, "alignment": "staggered (type II), with the lower conduction edge in InGaO₃ and the higher valence edge in Mg₂SiO₄"}, "standard_errors": {"valence_offset_eV": 0.2, "conduction_offset_eV": 0.2, "interface_dipole_eV": 0.2}, "definitions": {"valence_offset_eV": "The film's valence edge less the substrate's.", "conduction_offset_eV": "The film's conduction edge less the substrate's.", "work_of_separation_J_per_m2": "The energy to part the interface into two relaxed slabs, with the film still strained.", "shortest_distance_across_A": "The shortest distance between an atom of the substrate and one of the film.", "interface_dipole_eV": "How far joining raises the film's levels against the substrate's, from where a common vacuum level puts them.", "standard_errors": "Rough allowances for tied endings, a field in a slab, charge in r²SCAN's bands or a semimetal's gap on the k-mesh. They aren't statistical, and leave out the method's own error."}, "search": ["the learned potential PET-MAD, with D3's dispersion, relaxed 32 placings, and has a work of separation of 1.11 J/m² for this one", "Mg₂SiO₄ ends, before relaxing and in one cell of its face, in Mg, O₂ at 0.6 Å, SiO at 1.3 Å, O at 1.7 Å", "InGaO₃(0001) is made neutral by a partly filled outer plane, and ends, before relaxing and in 2 cells of its face, in GaO, O₂ at 2.0 Å"], "other_endings": [], "bonding": "shortest distance across 1.92 Å (Ga–O, the film's atom first); contacts within 1.17 times their covalent radii and 0.7 Å of both atoms' shortest: Ga–O 1.8 per nm² at 1.92 Å, O–Mg 5.3 per nm² at 1.95–2.42 Å", "structure": {"cell_A": [[0.0, 5.941, 0.0], [-9.479, 0.0, 0.0], [0.0, 0.0, 53.76]], "symbols": "Mg O O Si O O Mg Mg O O Si O O Mg Mg O O Si O O Mg Mg O O Si O O Mg Mg O O Si O O Mg Mg O O Si O O Mg Mg O O Si O O Mg Mg O O Si O O Mg Mg O O Si O O Mg Mg O O Si O O Mg Mg O O Si O O Mg Mg O O Si O O Mg Mg O O Si O O Mg Mg O O Si O O Mg Mg O O Si O O Mg Mg O O Si O O Mg Ga O O O In In O O Ga O Ga O O O In In O O Ga O Ga O O O In In O O O Ga Ga O O O In In O O Ga O Ga O O O In In O O Ga O Ga O O O In In O O O Ga Ga O O O In In O O Ga O Ga O O O In In O O Ga O Ga O O O In In O O O Ga", "substrate_atoms": 112, "positions_from_the_learned_potential_A": [[-2.56, 4.46, 6.87], [-3.42, 0.15, 7.08], [-3.41, 2.82, 7.08], [-2.76, 1.49, 7.76], [-1.18, 1.49, 7.91], [-1.27, 4.46, 8.26], [-4.77, 2.93, 8.74], [-4.78, 0.05, 8.74], [-3.47, 1.49, 9.27], [-3.62, 4.46, 9.66], [-2.02, 4.46, 9.76], [-1.31, 5.75, 10.45], [-1.31, 3.16, 10.45], [-2.35, 1.49, 10.99], [-4.69, 4.46, 11.56], [-3.68, 0.19, 12.17], [-3.68, 2.78, 12.17], [-4.39, 1.49, 12.87], [-1.27, 1.49, 12.9], [-1.05, 4.46, 13.27], [-2.37, 2.97, 13.82], [-2.37, 0.0, 13.82], [-3.69, 1.49, 14.37], [-3.47, 4.46, 14.75], [-0.35, 4.46, 14.78], [-1.06, 5.75, 15.48], [-1.06, 3.16, 15.48], [-0.04, 1.49, 16.09], [-2.41, 4.46, 16.62], [-3.43, 0.19, 17.23], [-3.43, 2.78, 17.23], [-2.72, 1.49, 17.93], [-1.1, 1.49, 17.96], [-1.32, 4.46, 18.33], [-4.74, 2.97, 18.88], [-4.74, 0.0, 18.88], [-3.42, 1.49, 19.43], [-3.64, 4.46, 19.81], [-2.02, 4.46, 19.83], [-1.31, 5.75, 20.54], [-1.31, 3.16, 20.54], [-2.31, 1.49, 21.18], [-4.73, 4.47, 21.77], [-3.69, 0.19, 22.22], [-3.7, 2.78, 22.26], [-4.39, 1.48, 22.94], [-1.26, 1.47, 22.97], [-1.12, 4.41, 23.35], [-2.37, 2.98, 23.99], [-2.36, 5.88, 23.96], [-3.62, 1.45, 24.42], [-3.53, 4.45, 24.84], [-0.38, 4.41, 24.87], [-1.02, 5.77, 25.46], [-0.99, 3.05, 25.5], [-0.12, 1.4, 26.04], [-7.3, 4.46, 6.87], [-8.16, 0.15, 7.08], [-8.15, 2.82, 7.08], [-7.5, 1.49, 7.76], [-5.91, 1.49, 7.91], [-6.01, 4.46, 8.26], [-0.04, 2.93, 8.74], [-0.04, 0.05, 8.74], [-8.21, 1.49, 9.27], [-8.36, 4.46, 9.66], [-6.76, 4.46, 9.76], [-6.05, 5.75, 10.45], [-6.05, 3.16, 10.45], [-7.09, 1.49, 10.99], [-9.43, 4.46, 11.56], [-8.42, 0.19, 12.17], [-8.42, 2.78, 12.17], [-9.13, 1.49, 12.87], [-6.01, 1.49, 12.9], [-5.79, 4.46, 13.27], [-7.11, 2.97, 13.82], [-7.11, 0.0, 13.82], [-8.43, 1.49, 14.37], [-8.21, 4.46, 14.75], [-5.09, 4.46, 14.78], [-5.8, 5.75, 15.48], [-5.8, 3.16, 15.48], [-4.78, 1.49, 16.09], [-7.15, 4.46, 16.62], [-8.17, 0.19, 17.23], [-8.17, 2.78, 17.23], [-7.46, 1.49, 17.93], [-5.84, 1.49, 17.96], [-6.06, 4.46, 18.33], [0.0, 2.97, 18.88], [0.0, 0.0, 18.88], [-8.16, 1.49, 19.43], [-8.38, 4.46, 19.81], [-6.76, 4.46, 19.83], [-6.05, 5.75, 20.54], [-6.05, 3.16, 20.54], [-7.08, 1.49, 21.19], [-9.44, 4.45, 21.73], [-8.41, 0.2, 22.25], [-8.4, 2.77, 22.25], [-9.13, 1.5, 22.97], [-6.0, 1.49, 23.06], [-5.82, 4.56, 23.55], [-7.12, 3.0, 24.04], [-7.2, 5.91, 23.98], [-8.4, 1.49, 24.45], [-8.26, 4.44, 24.75], [-5.11, 4.44, 25.05], [-5.74, 5.74, 25.94], [-5.76, 3.08, 25.63], [-4.71, 1.54, 25.95], [-8.07, 4.02, 46.1], [-0.18, 3.91, 46.89], [-0.17, 1.74, 44.26], [-8.07, 4.56, 44.36], [-8.07, 0.72, 43.3], [-0.17, 3.6, 43.13], [-1.75, 2.62, 42.1], [-0.17, 5.58, 42.2], [-1.76, 2.68, 40.19], [-8.07, 0.75, 40.19], [-0.18, 5.65, 40.19], [-0.18, 3.72, 40.19], [-1.75, 2.63, 38.23], [-0.17, 5.6, 38.23], [-8.07, 0.67, 37.16], [-0.17, 3.64, 37.16], [-0.17, 1.69, 36.09], [-8.07, 4.66, 36.09], [-0.18, 1.63, 34.13], [-8.07, 0.59, 34.13], [-8.07, 4.6, 34.13], [-0.18, 3.56, 34.13], [-0.16, 1.75, 32.21], [-8.04, 4.55, 32.06], [-8.02, 0.62, 31.35], [-0.24, 3.62, 30.95], [-1.95, 2.53, 30.02], [-0.07, 5.77, 30.08], [-7.86, 0.88, 27.47], [-9.12, 1.13, 28.76], [-1.76, 4.02, 46.1], [-3.34, 3.91, 46.89], [-3.33, 1.74, 44.26], [-1.75, 4.56, 44.36], [-1.75, 0.72, 43.3], [-3.33, 3.6, 43.13], [-4.91, 2.62, 42.1], [-3.33, 5.58, 42.2], [-4.92, 2.68, 40.19], [-1.76, 0.75, 40.19], [-3.34, 5.65, 40.19], [-3.34, 3.72, 40.19], [-4.91, 2.63, 38.23], [-3.33, 5.6, 38.23], [-1.75, 0.67, 37.16], [-3.33, 3.64, 37.16], [-3.33, 1.69, 36.09], [-1.75, 4.66, 36.09], [-3.34, 1.63, 34.13], [-1.76, 0.59, 34.13], [-1.76, 4.6, 34.13], [-3.34, 3.56, 34.13], [-3.37, 1.71, 32.22], [-1.74, 4.61, 32.12], [-1.74, 0.67, 31.36], [-3.4, 3.64, 31.11], [-4.92, 2.65, 30.04], [-3.16, 5.86, 29.98], [-1.18, 1.29, 27.81], [-2.79, 1.25, 28.65], [-4.91, 4.02, 46.1], [-6.49, 3.91, 46.89], [-6.49, 1.74, 44.26], [-4.91, 4.56, 44.36], [-4.91, 0.72, 43.3], [-6.49, 3.6, 43.13], [-8.07, 2.62, 42.1], [-6.49, 5.58, 42.2], [-8.07, 2.68, 40.19], [-4.92, 0.75, 40.19], [-6.5, 5.65, 40.19], [-6.5, 3.72, 40.19], [-8.07, 2.63, 38.23], [-6.49, 5.6, 38.23], [-4.91, 0.67, 37.16], [-6.49, 3.64, 37.16], [-6.49, 1.69, 36.09], [-4.91, 4.66, 36.09], [-6.49, 1.63, 34.13], [-4.92, 0.59, 34.13], [-4.91, 4.6, 34.13], [-6.49, 3.56, 34.13], [-6.48, 1.71, 32.14], [-4.96, 4.74, 32.08], [-4.89, 0.72, 31.03], [-6.51, 3.63, 30.88], [-8.29, 2.44, 29.92], [-6.39, 5.66, 29.73], [-4.43, 1.13, 27.8], [-6.17, 0.29, 27.89]], "relaxed_positions_A": [[-2.56, 4.46, 6.87], [-3.42, 0.15, 7.08], [-3.41, 2.82, 7.08], [-2.76, 1.49, 7.76], [-1.18, 1.49, 7.91], [-1.27, 4.46, 8.26], [-4.77, 2.93, 8.74], [-4.78, 0.05, 8.74], [-3.47, 1.49, 9.27], [-3.62, 4.46, 9.66], [-2.02, 4.46, 9.76], [-1.31, 5.75, 10.45], [-1.31, 3.16, 10.45], [-2.35, 1.49, 10.99], [-4.69, 4.46, 11.56], [-3.68, 0.19, 12.17], [-3.68, 2.78, 12.17], [-4.39, 1.49, 12.87], [-1.27, 1.49, 12.9], [-1.05, 4.46, 13.27], [-2.37, 2.97, 13.82], [-2.37, 0.0, 13.82], [-3.69, 1.49, 14.37], [-3.47, 4.46, 14.75], [-0.35, 4.46, 14.78], [-1.06, 5.75, 15.48], [-1.06, 3.16, 15.48], [-0.04, 1.49, 16.09], [-2.41, 4.46, 16.62], [-3.43, 0.19, 17.23], [-3.43, 2.78, 17.23], [-2.72, 1.49, 17.93], [-1.1, 1.49, 17.96], [-1.32, 4.46, 18.33], [-4.74, 2.97, 18.88], [-4.74, 0.0, 18.88], [-3.42, 1.49, 19.43], [-3.64, 4.46, 19.81], [-2.02, 4.46, 19.83], [-1.31, 5.75, 20.54], [-1.31, 3.16, 20.54], [-2.32, 1.48, 21.14], [-4.72, 4.46, 21.72], [-3.69, 0.18, 22.25], [-3.71, 2.78, 22.29], [-4.39, 1.47, 22.96], [-1.27, 1.48, 22.99], [-1.1, 4.41, 23.38], [-2.37, 2.97, 23.97], [-2.37, 5.86, 23.95], [-3.62, 1.43, 24.44], [-3.53, 4.43, 24.89], [-0.38, 4.41, 24.9], [-1.04, 5.75, 25.51], [-1.0, 3.06, 25.55], [-0.14, 1.4, 25.99], [-7.3, 4.46, 6.87], [-8.16, 0.15, 7.08], [-8.15, 2.82, 7.08], [-7.5, 1.49, 7.76], [-5.91, 1.49, 7.91], [-6.01, 4.46, 8.26], [-0.04, 2.93, 8.74], [-0.04, 0.05, 8.74], [-8.21, 1.49, 9.27], [-8.36, 4.46, 9.66], [-6.76, 4.46, 9.76], [-6.05, 5.75, 10.45], [-6.05, 3.16, 10.45], [-7.09, 1.49, 10.99], [-9.43, 4.46, 11.56], [-8.42, 0.19, 12.17], [-8.42, 2.78, 12.17], [-9.13, 1.49, 12.87], [-6.01, 1.49, 12.9], [-5.79, 4.46, 13.27], [-7.11, 2.97, 13.82], [-7.11, 0.0, 13.82], [-8.43, 1.49, 14.37], [-8.21, 4.46, 14.75], [-5.09, 4.46, 14.78], [-5.8, 5.75, 15.48], [-5.8, 3.16, 15.48], [-4.78, 1.49, 16.09], [-7.15, 4.46, 16.62], [-8.17, 0.19, 17.23], [-8.17, 2.78, 17.23], [-7.46, 1.49, 17.93], [-5.84, 1.49, 17.96], [-6.06, 4.46, 18.33], [0.0, 2.97, 18.88], [0.0, 0.0, 18.88], [-8.16, 1.49, 19.43], [-8.38, 4.46, 19.81], [-6.76, 4.46, 19.83], [-6.05, 5.75, 20.54], [-6.05, 3.16, 20.54], [-7.08, 1.49, 21.14], [-9.46, 4.45, 21.69], [-8.43, 0.2, 22.24], [-8.4, 2.79, 22.27], [-9.14, 1.5, 22.95], [-6.0, 1.48, 23.1], [-5.82, 4.55, 23.6], [-7.13, 2.99, 24.04], [-7.23, 5.89, 23.89], [-8.4, 1.47, 24.45], [-8.26, 4.45, 24.79], [-5.1, 4.41, 25.09], [-5.69, 5.7, 26.04], [-5.77, 3.06, 25.69], [-4.7, 1.54, 25.96], [-8.05, 4.04, 46.09], [-0.15, 3.92, 46.88], [-0.15, 1.75, 44.26], [-8.05, 4.57, 44.35], [-8.05, 0.73, 43.29], [-0.15, 3.62, 43.12], [-1.73, 2.64, 42.09], [-0.15, 5.59, 42.19], [-1.73, 2.69, 40.18], [-8.05, 0.77, 40.18], [-0.15, 5.66, 40.18], [-0.15, 3.74, 40.18], [-1.73, 2.64, 38.22], [-0.15, 5.61, 38.22], [-8.05, 0.69, 37.15], [-0.15, 3.66, 37.15], [-0.15, 1.7, 36.08], [-8.05, 4.67, 36.08], [-0.15, 1.65, 34.12], [-8.05, 0.6, 34.12], [-8.05, 4.62, 34.12], [-0.15, 3.57, 34.12], [-0.13, 1.76, 32.22], [-8.03, 4.58, 32.08], [-7.99, 0.64, 31.33], [-0.22, 3.65, 30.93], [-1.92, 2.55, 30.04], [-0.05, 5.78, 30.09], [-7.81, 0.86, 27.51], [-9.08, 1.12, 28.74], [-1.73, 4.04, 46.09], [-3.31, 3.92, 46.88], [-3.31, 1.75, 44.26], [-1.73, 4.57, 44.35], [-1.73, 0.73, 43.29], [-3.31, 3.62, 43.12], [-4.89, 2.64, 42.09], [-3.31, 5.59, 42.19], [-4.89, 2.69, 40.18], [-1.73, 0.77, 40.18], [-3.31, 5.66, 40.18], [-3.31, 3.74, 40.18], [-4.89, 2.64, 38.22], [-3.31, 5.61, 38.22], [-1.73, 0.69, 37.15], [-3.31, 3.66, 37.15], [-3.31, 1.7, 36.08], [-1.73, 4.67, 36.08], [-3.31, 1.65, 34.12], [-1.73, 0.6, 34.12], [-1.73, 4.62, 34.12], [-3.31, 3.57, 34.12], [-3.35, 1.73, 32.23], [-1.71, 4.63, 32.14], [-1.71, 0.7, 31.35], [-3.38, 3.69, 31.08], [-4.91, 2.69, 30.06], [-3.14, 5.85, 29.99], [-1.15, 1.29, 27.83], [-2.77, 1.2, 28.61], [-4.89, 4.04, 46.09], [-6.47, 3.92, 46.88], [-6.47, 1.75, 44.26], [-4.89, 4.57, 44.35], [-4.89, 0.73, 43.29], [-6.47, 3.62, 43.12], [-8.05, 2.64, 42.09], [-6.47, 5.59, 42.19], [-8.05, 2.69, 40.18], [-4.89, 0.77, 40.18], [-6.47, 5.66, 40.18], [-6.47, 3.74, 40.18], [-8.05, 2.64, 38.22], [-6.47, 5.61, 38.22], [-4.89, 0.69, 37.15], [-6.47, 3.66, 37.15], [-6.47, 1.7, 36.08], [-4.89, 4.67, 36.08], [-6.47, 1.65, 34.12], [-4.89, 0.6, 34.12], [-4.89, 4.62, 34.12], [-6.47, 3.57, 34.12], [-6.46, 1.73, 32.16], [-4.93, 4.76, 32.1], [-4.87, 0.74, 31.0], [-6.5, 3.66, 30.87], [-8.26, 2.45, 29.94], [-6.38, 5.65, 29.75], [-4.41, 1.13, 27.84], [-6.13, 0.22, 27.85]], "largest_force_eV_per_A": 0.041}, "notes_on_the_results": {"warnings": ["InGaO₃'s bare levels, and so the dipole, are those of its partly filled plane, and may be far from a real surface's. So may the line-up, where the crystals hardly bond.", "In r²SCAN's narrower gaps the two crystals' bands overlap, so charge that passes between them may make the offsets too small.", "The joined cell has rearranged, moving an atom of Ga in InGaO₃ by 1.7 Å, and another search could end elsewhere."]}, "run_times": ["structure search with the learned potential PET-MAD and D3 (202 atoms): 670 s on 16 vCPUs (AMD EPYC).", "r²SCAN+rVV10 potentials and edges of a bulk crystal in our DFT code, 2 runs (10 to 28 atoms): 6 to 7 s each on 16 vCPUs (AMD EPYC, Intel Xeon).", "HSE06 band edges of a bulk crystal in our DFT code, 2 runs (10 to 28 atoms): 8 to 14 s each on 16 vCPUs (AMD EPYC, Intel Xeon).", "r²SCAN+rVV10 relaxation of a slab in our DFT code, 3 runs (90 to 202 atoms): 73 to 522 s each on 16 vCPUs (Intel Xeon).", "r²SCAN+rVV10 single point of a slab in our DFT code, 3 runs (90 to 202 atoms): 48 to 146 s each on 16 vCPUs (Intel Xeon)."]}